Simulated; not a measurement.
{"formula": "KPt3AlO8", "space_group": "Cm", "property": "orbital make-up of the electronic states", "method": {"name": "r²SCAN, with Löwdin's projections of the states", "program": "our DFT code", "known_error": "In our tests on 61 crystals, our DFT code and VASP agreed within 0.05 eV on a centre and 1 point on a share nine times in ten, but another choice of orbitals often changes a share by 10 to 60% of itself, and typically moves a centre by 0.1 eV, or by 0.3 for an early metal's d and 0.7 for a metal's p."}, "notes": ["Our DFT code projects the states on free atoms' orbitals, made orthogonal by Löwdin's method, and our own script averages over energy, so counts and shares are approximate.", "A shell's centre is the mean energy of the middle 80% of its filled states, over all its element's atoms, and its marks are the means around their 10% and 90% points. Its count includes its share of the bonds, so a formally empty shell has one too.", "What a shell has below the lowest energy that is counted, as in the 2s bands of N, O and F, is left out, so its count can be short.", "Energies are from the valence-band top, and states are counted down to −12 eV, or −17 for K 3p. A shell may have gaps between its marks, so its centre is a mean and needn't be a level. Weight in a distant band can pull a mark far out, and the centre too.", "The shares of the highest filled and the lowest empty state are means over any states that are degenerate with them. Those within 0.3 eV can differ, since a flatter band nearby can outweigh that state.", "The rest of the states lies in shells that aren't named, such as most elements' outer s, or in no orbital, as between the atoms. Most metals' empty p shells aren't projected on, so their neighbours' counts and shares take in part of that weight.", "These states are calculated without spin–orbit coupling, which would split Pt 5d.", "The remaining notes are on the crystal's structure and ground state.", "In our tests on compounds of Rh, Ir, Pd, Pt or Au with oxygen or a halogen, the gap in r²SCAN was typically 30 to 50% narrower than HSE06's, which may itself be too wide."], "caution": "The crystal's structure or ground state is in some doubt; see the notes after the results.", "structure": {"cell": {"a": 14.327, "b": 3.071, "c": 9.577, "beta": 133.84}, "sites": [["K", "2a", 0, 0, 0], ["Pt", "2a", 0.1302, 0, 0.8], ["Pt", "2a", 0.6599, 0, 0.4978], ["Pt", "2a", 0.8476, 0, 0.1728], ["Al", "2a", 0.3324, 0, 0.482], ["O", "2a", 0.0383, 0, 0.3371], ["O", "2a", 0.2871, 0, 0.635], ["O", "2a", 0.3451, 0, 0.3019], ["O", "2a", 0.332, 0, 0.0163], ["O", "2a", 0.6505, 0, 0.9602], ["O", "2a", 0.6095, 0, 0.6492], ["O", "2a", 0.709, 0, 0.3484], ["O", "2a", 0.94, 0, 0.621]], "relaxed_in": "r²SCAN", "starting_structure": "a guess, made by putting other elements into another crystal's structure, and relaxing or resizing it with learned potentials"}, "values": {"filled_shells": {"K 3p": {"electrons_per_atom": 6.0, "centre_eV": -13.01, "lower_mark_eV": -13.5, "upper_mark_eV": -12.7}, "Pt 5d": {"electrons_per_atom": 7.6, "centre_eV": -4.03, "lower_mark_eV": -7.6, "upper_mark_eV": -0.9}, "Al 3p": {"electrons_per_atom": 0.6, "centre_eV": -4.55, "lower_mark_eV": -7.3, "upper_mark_eV": -1.5}, "O 2p": {"electrons_per_atom": 4.9, "centre_eV": -4.14, "lower_mark_eV": -7.4, "upper_mark_eV": -1.1}}, "shares_within_0.3_eV_of_the_valence_band_top_percent": {"O 2p": 57, "Pt 5d": 40, "the rest": 3}, "shares_within_0.3_eV_of_the_conduction_band_bottom_percent": {"Pt 5d": 53, "O 2p": 34, "the rest": 13}, "shares_of_the_highest_filled_state_percent": {"O 2p": 58, "Pt 5d": 39, "Al 3p": 1, "the rest": 3}, "shares_of_the_lowest_empty_state_percent": {"Pt 5d": 55, "O 2p": 31, "the rest": 13}}, "ground_state": {"method": "r²SCAN", "program": "our DFT code", "energy_above_hull_meV_per_atom": 0, "magnetic_order": "none"}, "notes_on_the_results": {"notes": ["The highest energy at which K 3p holds most of the states is −12.50 eV, and the next band begins 3.95 eV above that.", "The remaining notes are on the crystal's structure and ground state.", "The crystal's relaxation moved far from the starting structure."]}, "run_times": {"this_property": ["Our DFT code, r²SCAN single point with density of states (13 atoms, 9×9×9 k-mesh, 19×19×19 k-mesh for the density of states): 4.0 min on 16 vCPUs (Intel Xeon)."]}}